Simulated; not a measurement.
{"formula": "AgHf2S4", "space_group": "Fd-3m", "property": "Bader charges", "method": {"name": "r²SCAN, with Bader's analysis of the density", "program": "our DFT code", "known_error": "In our tests on over 100 crystals, our DFT code's and VASP's mean charges of an element differed by 0.01 e in the median, and by about 0.3 e at most, in perchlorates, where our DFT code's match a calculation with all the electrons."}, "notes": ["A Bader charge is not an oxidation state: in a salt it's usually smaller, and in an alloy it also counts how the atoms share the space.", "Our own script averages the atoms' charges, and gives any maximum of the density on a bond between two like atoms of a non-metal or metalloid to those atoms.", "Electrons between the atoms, as in an electride, count as an atom's unless the density has a maximum there.", "The values leave out spin–orbit coupling."], "structure": {"origin_choice": 2, "cell": {"a": 10.639}, "sites": [["Ag", "8a", 0.125, 0.125, 0.125], ["Hf", "16d", 0.5, 0.5, 0.5], ["S", "32e", 0.2592, 0.2592, 0.2592]], "relaxed_in": "r²SCAN", "starting_structure": "a guess, made by putting other elements into a structure that a learned potential had relaxed, and scaling its cell"}, "values": {"mean_charges_e": {"Ag": 0.48, "Hf": 2.14, "S": -1.19}, "mean_basin_volumes_Å3": {"Ag": 21.5, "Hf": 12.9, "S": 25.8}}, "ground_state": {"method": "r²SCAN", "program": "our DFT code", "energy_above_hull_meV_per_atom": 98, "magnetic_order": "none"}, "run_times": {"this_property": ["Our DFT code, r²SCAN single point with Bader charges (14 atoms, 7×7×7 k-mesh): 34 s on 4 vCPUs (Intel Xeon)."]}}